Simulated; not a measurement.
{"material": "P-3m1 MgCl₂(0001) on R-3m BaTiF₆(11-20)", "family": "junctions of semiconductors and insulators", "design": {"substrate": "BaTiF6", "film": "MgCl2", "fit": 1}, "method": "One abrupt interface between two stoichiometric slabs in vacuum, at 0 K, with the film strained to the substrate. Indices are on the axes of each space group's standard setting. Each crystal was relaxed beforehand in r²SCAN+rVV10 in VASP. The learned potential PET-MAD ranked its faces and endings, and with D3 chose the arrangement, and but for magnetic metals and some other magnets set the film's thinning and inner displacements and each slab's far face, which DFT holds as they are. r²SCAN+rVV10 in our DFT code (PAW, 480 eV, dipole correction) relaxed up to 6 Å on each side of the interface, and the same atoms of each slab alone, for up to three pairs of endings. The values are those of the pair with the highest work of separation less the cost of its two cuts, which is the potential's less what the bare slabs gain in DFT. Band edges are those of the unstrained bulk crystals in HSE06, plus any spin–orbit shift from r²SCAN in VASP, lined up by the atoms' potentials in each slab's middle, and followed to the interface along any field there.", "check_against_measurements": {"summary": "The valence offsets were compared with published measurements on 103 pairs, whatever face was measured, and the conduction offsets on 40, many of them derived from measured gaps. They were 0.91 and 0.93 eV off (root mean square). Half of the valence offsets were within 0.38 eV, but 19 missed by over 1 eV, and the worst by 3.9 eV. Sorted afterwards, those with a face that is said to be made neutral by a partly filled plane, or with a warning of a field, did no better than predicting no change, and those with a gap of over 6 eV were about 1.2 eV off. The work and the dipole are unchecked. About a fifth of the library was added after this comparison: most of its magnets, ordered alloys and semimetals, every crystal of over 24 atoms, and those with Pr, Nd or a noble gas.", "properties": {"valence offset": {"bar": "missed, with a mean error in a change of 0.92 eV, against a bar of 0.35 and 1.76 for predicting no change", "least_change_taken_as_resolved": "0.95 eV"}, "conduction offset": {"bar": "missed, with a mean error in a change of 0.70 eV, against a bar of 0.35 and 1.42 for predicting no change", "least_change_taken_as_resolved": "0.95 eV"}}}, "warnings": ["Nothing tests how far the two crystals would react in time, or whether this interface could be grown. Other faces, endings or oxygen contents can give very different values."], "substrate": {"formula": "BaTiF6", "space_group": "R-3m", "lattice_lengths_A": [7.346, 7.346, 7.177], "face": "(11-20)", "cells_in_the_ending": 1, "outer_planes_before_relaxing": "F₂, BaTiF₂ at 1.3 Å, F₂ at 2.6 Å", "on_the_relaxed_bare_face": "each element's outermost atom lies at a depth of 0.0 Å for F, 1.2 Å for Ti and 1.4 Å for Ba", "hse06_gap_eV": 6.64, "r2scan_rvv10_gap_without_spin_orbit_coupling_eV": 4.98, "spin_orbit_coupling_included": true, "bare_ionisation_energy_eV": 10.69, "bare_electron_affinity_eV": 4.05}, "film": {"formula": "MgCl2", "space_group": "P-3m1", "lattice_lengths_A": [3.615, 3.615, 5.845], "face": "(0001)", "cells_in_the_ending": 1, "outer_planes_before_relaxing": "Cl, Mg at 1.4 Å, Cl at 2.7 Å", "on_the_relaxed_bare_face": "each element's outermost atom lies at a depth of 0.0 Å for Cl and 1.4 Å for Mg", "note": "The lattice lengths are the unstrained crystal's, and the bare levels the strained film's.", "hse06_gap_eV": 7.0, "r2scan_rvv10_gap_without_spin_orbit_coupling_eV": 6.38, "spin_orbit_coupling_included": false, "bare_ionisation_energy_eV": 8.94, "bare_electron_affinity_eV": 1.94}, "fit": "8 cells of MgCl₂(0001) on 3 of BaTiF₆(11-20), with [11-20] along [0001], in 91.3 Å² and 216 atoms; the film is strained by +1.6% and −0.7% in the plane and −0.2% along its normal", "values": {"valence_offset_eV": 1.7, "conduction_offset_eV": 2.06, "work_of_separation_J_per_m2": 0.16, "shortest_distance_across_A": 2.93, "interface_dipole_eV": -0.05, "alignment": "staggered (type II), with the lower conduction edge in BaTiF₆ and the higher valence edge in MgCl₂"}, "standard_errors": {}, "definitions": {"valence_offset_eV": "The film's valence edge less the substrate's.", "conduction_offset_eV": "The film's conduction edge less the substrate's.", "work_of_separation_J_per_m2": "The energy to part the interface into two relaxed slabs, with the film still strained.", "shortest_distance_across_A": "The shortest distance between an atom of the substrate and one of the film.", "interface_dipole_eV": "How far joining raises the film's levels against the substrate's, from where a common vacuum level puts them."}, "search": ["the learned potential PET-MAD, with D3's dispersion, relaxed 32 placings, and has a work of separation of 0.19 J/m² for this one", "BaTiF₆ ends, before relaxing and in one cell of its face, in F₂, BaTiF₂ at 1.3 Å, F₂ at 2.6 Å", "MgCl₂ ends, before relaxing and in one cell of its face, in Cl, Mg at 1.4 Å, Cl at 2.7 Å"], "other_endings": [], "bonding": "shortest distance across 2.93 Å (Cl–F, the film's atom first); contacts within 1.17 times their covalent radii and 0.7 Å of both atoms' shortest: none", "structure": {"cell_A": [[3.526, 6.251, 0.0], [-11.082, 6.251, 0.0], [0.0, 0.0, 53.76]], "symbols": "F F Ba Ti F F F F F F Ba Ti F F F F F F Ba Ti F F F F F F Ba Ti F F F F F F Ba Ti F F F F F F Ba Ti F F F F F F Ba Ti F F F F F F Ba Ti F F F F F F Ba Ti F F F F F F Ba Ti F F F F F F Ba Ti F F F F F F Ba Ti F F F F F F Ba Ti F F F F F F Ba Ti F F F F F F Ba Ti F F F F Cl Mg Cl Cl Mg Cl Cl Mg Cl Cl Mg Cl Cl Mg Cl Cl Mg Cl Cl Mg Cl Cl Mg Cl Cl Mg Cl Cl Mg Cl Cl Mg Cl Cl Mg Cl Cl Mg Cl Cl Mg Cl Cl Mg Cl Cl Mg Cl Cl Mg Cl Cl Mg Cl Cl Mg Cl Cl Mg Cl Cl Mg Cl Cl Mg Cl Cl Mg Cl Cl Mg Cl Cl Mg Cl Cl Mg Cl Cl Mg Cl Cl Mg Cl Cl Mg Cl Cl Mg Cl Cl Mg Cl Cl Mg Cl", "substrate_atoms": 120, "positions_from_the_learned_potential_A": [[-6.82, 3.91, 6.75], [-5.6, 8.59, 6.76], [-11.08, 6.25, 8.16], [-4.45, 9.38, 7.95], [-3.58, 7.69, 7.96], [-5.31, 11.06, 7.97], [-5.6, 8.74, 9.33], [-3.29, 10.01, 9.32], [-2.58, 6.87, 10.47], [-9.85, 5.63, 10.47], [-6.88, 9.38, 11.76], [-8.65, 6.25, 11.76], [-7.9, 4.53, 11.76], [-4.52, 7.97, 11.76], [-9.85, 5.63, 13.05], [-2.57, 6.87, 13.05], [-3.24, 9.99, 14.14], [-5.66, 8.76, 14.14], [-7.56, 12.5, 15.43], [-4.45, 9.38, 15.43], [-3.7, 7.66, 15.43], [-5.2, 11.1, 15.43], [-5.66, 8.76, 16.72], [-3.24, 9.99, 16.72], [-2.57, 6.87, 17.81], [-9.85, 5.63, 17.81], [-6.89, 9.38, 19.16], [-8.64, 6.24, 19.08], [-7.9, 4.54, 19.08], [-4.53, 7.95, 19.12], [-9.82, 5.61, 20.4], [-2.57, 6.87, 20.38], [-3.34, 10.06, 21.49], [-5.63, 8.79, 21.59], [-6.17, 6.29, 22.69], [-4.42, 9.43, 22.92], [-3.58, 7.73, 22.88], [-5.3, 11.1, 22.97], [-5.53, 8.66, 24.17], [-6.71, 3.96, 24.02], [-8.17, 10.16, 6.75], [0.61, 2.34, 6.76], [-1.34, 6.25, 8.16], [-9.32, 9.38, 7.95], [-8.45, 7.69, 7.96], [0.9, 4.81, 7.97], [0.62, 2.49, 9.33], [-8.16, 10.01, 9.32], [-7.45, 6.87, 10.47], [-0.11, 5.63, 10.47], [-0.67, 3.13, 11.76], [1.09, 6.25, 11.76], [1.84, 4.53, 11.76], [-9.39, 7.97, 11.76], [-0.12, 5.63, 13.05], [-7.44, 6.87, 13.05], [-8.11, 9.99, 14.14], [0.56, 2.51, 14.14], [-1.34, 6.25, 15.43], [-9.32, 9.38, 15.43], [-8.57, 7.66, 15.43], [1.02, 4.84, 15.43], [0.56, 2.51, 16.72], [-8.11, 9.99, 16.72], [-7.44, 6.87, 17.81], [-0.12, 5.63, 17.81], [-0.66, 3.13, 19.16], [1.1, 6.25, 19.08], [1.84, 4.54, 19.09], [-9.4, 7.95, 19.12], [-0.09, 5.62, 20.4], [-7.44, 6.86, 20.39], [-8.22, 10.04, 21.54], [0.6, 2.46, 21.55], [-7.56, 12.49, 22.7], [1.74, 3.12, 22.92], [-8.41, 7.73, 22.9], [0.83, 4.77, 22.95], [0.63, 2.27, 24.11], [-8.18, 10.18, 24.09], [-1.96, 3.91, 6.75], [-0.74, 8.59, 6.76], [-6.21, 6.25, 8.16], [-3.1, 3.13, 7.95], [-2.24, 1.44, 7.96], [-3.97, 4.81, 7.97], [-4.25, 2.49, 9.33], [-1.95, 3.76, 9.32], [2.29, 6.87, 10.47], [-4.98, 5.63, 10.47], [-2.02, 9.38, 11.76], [-3.78, 6.25, 11.76], [-3.03, 4.53, 11.76], [0.35, 7.97, 11.76], [-4.98, 5.63, 13.05], [2.3, 6.87, 13.05], [-1.9, 3.74, 14.14], [-4.31, 2.51, 14.14], [-6.21, 6.25, 15.43], [-3.11, 3.13, 15.43], [-2.36, 1.41, 15.43], [-3.85, 4.84, 15.43], [-4.31, 2.51, 16.72], [-1.9, 3.74, 16.72], [2.3, 6.87, 17.81], [-4.98, 5.63, 17.81], [-5.53, 3.12, 19.17], [-3.77, 6.25, 19.08], [-3.02, 4.54, 19.1], [0.34, 7.95, 19.13], [-4.94, 5.62, 20.41], [2.3, 6.85, 20.39], [-1.98, 3.76, 21.55], [-4.28, 2.51, 21.58], [-1.36, 6.25, 22.69], [-3.1, 3.12, 22.94], [-2.24, 1.43, 22.89], [-3.94, 4.81, 22.96], [-0.72, 8.56, 24.13], [-1.92, 3.87, 24.12], [-5.35, 8.86, 47.01], [-7.16, 7.82, 45.63], [-5.31, 6.78, 44.28], [-5.37, 8.87, 41.18], [-7.18, 7.83, 39.82], [-5.33, 6.79, 38.46], [-5.37, 8.87, 35.35], [-7.18, 7.83, 33.99], [-5.33, 6.79, 32.63], [-5.43, 8.84, 29.59], [-7.24, 7.83, 28.21], [-5.4, 6.76, 26.84], [-3.46, 5.73, 47.01], [-5.27, 4.69, 45.63], [-3.43, 3.65, 44.28], [-3.48, 5.75, 41.18], [-5.29, 4.71, 39.82], [-3.44, 3.67, 38.46], [-3.48, 5.75, 35.35], [-5.29, 4.71, 33.99], [-3.44, 3.67, 32.63], [-3.52, 5.75, 29.57], [-5.35, 4.69, 28.24], [-3.52, 3.68, 26.86], [-7.11, 5.73, 47.01], [-5.4, 10.94, 45.63], [-3.55, 9.9, 44.28], [-7.13, 5.75, 41.18], [-5.41, 10.96, 39.82], [-3.57, 9.92, 38.46], [-7.13, 5.75, 35.35], [-5.41, 10.96, 33.99], [-3.57, 9.92, 32.63], [-7.19, 5.75, 29.58], [-5.48, 10.95, 28.24], [-3.64, 9.9, 26.91], [-1.7, 8.86, 47.01], [-3.51, 7.82, 45.63], [-1.66, 6.78, 44.28], [-1.72, 8.87, 41.18], [-3.52, 7.83, 39.82], [-1.68, 6.79, 38.46], [-1.72, 8.87, 35.35], [-3.52, 7.83, 33.99], [-1.68, 6.79, 32.63], [-1.76, 8.84, 29.57], [-3.59, 7.82, 28.22], [-1.75, 6.79, 26.8], [0.19, 5.73, 47.01], [-1.62, 4.69, 45.63], [0.23, 3.65, 44.28], [0.17, 5.75, 41.18], [-1.64, 4.71, 39.82], [0.21, 3.67, 38.46], [0.17, 5.75, 35.35], [-1.64, 4.71, 33.99], [0.21, 3.67, 32.63], [0.12, 5.76, 29.54], [-1.69, 4.7, 28.18], [0.16, 3.69, 26.82], [-9.0, 8.86, 47.01], [0.27, 1.57, 45.63], [-8.97, 6.78, 44.28], [-9.02, 8.87, 41.18], [0.25, 1.58, 39.82], [-8.98, 6.79, 38.46], [-9.02, 8.87, 35.35], [0.25, 1.58, 33.99], [-8.98, 6.79, 32.63], [-9.09, 8.87, 29.55], [0.2, 1.59, 28.16], [-9.04, 6.77, 26.81], [-1.57, 2.61, 47.01], [0.14, 7.82, 45.63], [1.99, 6.78, 44.28], [-1.59, 2.62, 41.18], [0.13, 7.83, 39.82], [1.97, 6.79, 38.46], [-1.59, 2.62, 35.35], [0.13, 7.83, 33.99], [1.97, 6.79, 32.63], [-1.64, 2.61, 29.54], [0.07, 7.84, 28.16], [1.93, 6.79, 26.77], [-7.24, 11.98, 47.01], [2.03, 4.69, 45.63], [-7.2, 9.9, 44.28], [-7.26, 12.0, 41.18], [2.02, 4.71, 39.82], [-7.22, 9.92, 38.46], [-7.26, 12.0, 35.35], [2.02, 4.71, 33.99], [-7.22, 9.92, 32.63], [-7.33, 12.02, 29.55], [1.96, 4.71, 28.18], [-7.26, 9.91, 26.88]], "relaxed_positions_A": [[-6.82, 3.91, 6.75], [-5.6, 8.59, 6.76], [-11.08, 6.25, 8.16], [-4.45, 9.38, 7.95], [-3.58, 7.69, 7.96], [-5.31, 11.06, 7.97], [-5.6, 8.74, 9.33], [-3.29, 10.01, 9.32], [-2.58, 6.87, 10.47], [-9.85, 5.63, 10.47], [-6.88, 9.38, 11.76], [-8.65, 6.25, 11.76], [-7.9, 4.53, 11.76], [-4.52, 7.97, 11.76], [-9.85, 5.63, 13.05], [-2.57, 6.87, 13.05], [-3.24, 9.99, 14.14], [-5.66, 8.76, 14.14], [-7.56, 12.5, 15.43], [-4.45, 9.38, 15.43], [-3.7, 7.66, 15.43], [-5.2, 11.1, 15.43], [-5.66, 8.76, 16.72], [-3.24, 9.99, 16.72], [-2.57, 6.87, 17.81], [-9.85, 5.63, 17.81], [-6.89, 9.37, 19.16], [-8.64, 6.24, 19.08], [-7.9, 4.53, 19.07], [-4.53, 7.95, 19.12], [-9.82, 5.61, 20.4], [-2.57, 6.87, 20.38], [-3.34, 10.06, 21.47], [-5.63, 8.78, 21.56], [-6.17, 6.29, 22.68], [-4.43, 9.42, 22.89], [-3.59, 7.72, 22.86], [-5.29, 11.1, 22.94], [-5.55, 8.66, 24.13], [-6.7, 3.94, 23.99], [-8.17, 10.16, 6.75], [0.61, 2.34, 6.76], [-1.34, 6.25, 8.16], [-9.32, 9.38, 7.95], [-8.45, 7.69, 7.96], [0.9, 4.81, 7.97], [0.62, 2.49, 9.33], [-8.16, 10.01, 9.32], [-7.45, 6.87, 10.47], [-0.11, 5.63, 10.47], [-0.67, 3.13, 11.76], [1.09, 6.25, 11.76], [1.84, 4.53, 11.76], [-9.39, 7.97, 11.76], [-0.12, 5.63, 13.05], [-7.44, 6.87, 13.05], [-8.11, 9.99, 14.14], [0.56, 2.51, 14.14], [-1.34, 6.25, 15.43], [-9.32, 9.38, 15.43], [-8.57, 7.66, 15.43], [1.02, 4.84, 15.43], [0.56, 2.51, 16.72], [-8.11, 9.99, 16.72], [-7.44, 6.87, 17.81], [-0.12, 5.63, 17.81], [-0.67, 3.12, 19.16], [1.09, 6.24, 19.08], [1.84, 4.53, 19.08], [-9.4, 7.95, 19.11], [-0.09, 5.62, 20.4], [-7.44, 6.86, 20.38], [-8.22, 10.04, 21.51], [0.6, 2.46, 21.53], [-7.56, 12.49, 22.69], [1.74, 3.11, 22.89], [-8.42, 7.72, 22.87], [0.84, 4.77, 22.92], [0.62, 2.27, 24.08], [-8.18, 10.18, 24.06], [-1.96, 3.91, 6.75], [-0.74, 8.59, 6.76], [-6.21, 6.25, 8.16], [-3.1, 3.13, 7.95], [-2.24, 1.44, 7.96], [-3.97, 4.81, 7.97], [-4.25, 2.49, 9.33], [-1.95, 3.76, 9.32], [2.29, 6.87, 10.47], [-4.98, 5.63, 10.47], [-2.02, 9.38, 11.76], [-3.78, 6.25, 11.76], [-3.03, 4.53, 11.76], [0.35, 7.97, 11.76], [-4.98, 5.63, 13.05], [2.3, 6.87, 13.05], [-1.9, 3.74, 14.14], [-4.31, 2.51, 14.14], [-6.21, 6.25, 15.43], [-3.11, 3.13, 15.43], [-2.36, 1.41, 15.43], [-3.85, 4.84, 15.43], [-4.31, 2.51, 16.72], [-1.9, 3.74, 16.72], [2.3, 6.87, 17.81], [-4.98, 5.63, 17.81], [-5.54, 3.12, 19.16], [-3.77, 6.25, 19.08], [-3.03, 4.54, 19.09], [0.34, 7.95, 19.11], [-4.95, 5.61, 20.4], [2.3, 6.86, 20.38], [-1.97, 3.77, 21.53], [-4.28, 2.51, 21.55], [-1.36, 6.25, 22.69], [-3.1, 3.12, 22.92], [-2.24, 1.43, 22.87], [-3.94, 4.82, 22.94], [-0.72, 8.57, 24.1], [-1.9, 3.87, 24.09], [-5.36, 8.85, 47.0], [-7.17, 7.81, 45.63], [-5.32, 6.77, 44.27], [-5.37, 8.87, 41.18], [-7.18, 7.83, 39.82], [-5.34, 6.78, 38.46], [-5.37, 8.87, 35.35], [-7.18, 7.83, 33.98], [-5.34, 6.78, 32.62], [-5.42, 8.82, 29.56], [-7.22, 7.81, 28.17], [-5.38, 6.74, 26.79], [-3.47, 5.72, 47.0], [-5.28, 4.68, 45.63], [-3.43, 3.64, 44.27], [-3.49, 5.74, 41.18], [-5.29, 4.7, 39.82], [-3.45, 3.66, 38.46], [-3.49, 5.74, 35.35], [-5.29, 4.7, 33.98], [-3.45, 3.66, 32.62], [-3.51, 5.72, 29.53], [-5.34, 4.67, 28.19], [-3.51, 3.66, 26.81], [-7.12, 5.72, 47.0], [-5.4, 10.93, 45.63], [-3.56, 9.89, 44.27], [-7.14, 5.74, 41.18], [-5.42, 10.95, 39.82], [-3.57, 9.91, 38.46], [-7.14, 5.74, 35.35], [-5.42, 10.95, 33.98], [-3.57, 9.91, 32.62], [-7.18, 5.73, 29.55], [-5.46, 10.92, 28.2], [-3.63, 9.88, 26.86], [-1.7, 8.85, 47.0], [-3.51, 7.81, 45.63], [-1.67, 6.77, 44.27], [-1.72, 8.87, 41.18], [-3.53, 7.83, 39.82], [-1.69, 6.78, 38.46], [-1.72, 8.87, 35.35], [-3.53, 7.83, 33.98], [-1.69, 6.78, 32.62], [-1.74, 8.82, 29.53], [-3.58, 7.8, 28.18], [-1.74, 6.77, 26.75], [0.19, 5.72, 47.0], [-1.62, 4.68, 45.63], [0.22, 3.64, 44.27], [0.17, 5.74, 41.18], [-1.64, 4.7, 39.82], [0.2, 3.66, 38.46], [0.17, 5.74, 35.35], [-1.64, 4.7, 33.98], [0.2, 3.66, 32.62], [0.14, 5.74, 29.48], [-1.67, 4.68, 28.13], [0.17, 3.67, 26.77], [-9.01, 8.85, 47.0], [0.26, 1.56, 45.63], [-8.97, 6.77, 44.27], [-9.03, 8.87, 41.18], [0.25, 1.57, 39.82], [-8.99, 6.78, 38.46], [-9.03, 8.87, 35.35], [0.25, 1.57, 33.98], [-8.99, 6.78, 32.62], [-9.08, 8.85, 29.51], [0.22, 1.57, 28.1], [-9.01, 6.75, 26.77], [-1.58, 2.6, 47.0], [0.14, 7.81, 45.63], [1.98, 6.77, 44.27], [-1.6, 2.61, 41.18], [0.12, 7.83, 39.82], [1.97, 6.78, 38.46], [-1.6, 2.61, 35.35], [0.12, 7.83, 33.98], [1.97, 6.78, 32.62], [-1.62, 2.59, 29.48], [0.09, 7.82, 28.11], [1.94, 6.77, 26.71], [-7.24, 11.97, 47.0], [2.03, 4.68, 45.63], [-7.21, 9.89, 44.27], [-7.26, 11.99, 41.18], [2.01, 4.7, 39.82], [-7.23, 9.91, 38.46], [-7.26, 11.99, 35.35], [2.01, 4.7, 33.98], [-7.23, 9.91, 32.62], [-7.32, 12.0, 29.5], [1.98, 4.68, 28.13], [-7.23, 9.88, 26.83]], "largest_force_eV_per_A": 0.031}, "notes_on_the_results": {"warnings": ["Alone, the slab of BaTiF₆ carries a field, by which its bare levels were moved 0.12 eV."]}, "run_times": ["structure search with the learned potential PET-MAD and D3 (216 atoms): 403 s on 16 vCPUs (AMD EPYC).", "r²SCAN+rVV10 potentials and edges of a bulk crystal in our DFT code, 2 runs (3 to 8 atoms): 4 to 5 s each on 16 vCPUs (AMD EPYC).", "HSE06 band edges of a bulk crystal in our DFT code, 2 runs (3 to 8 atoms): 5 to 7 s each on 16 vCPUs (AMD EPYC).", "r²SCAN+rVV10 relaxation of a slab in our DFT code, 3 runs (96 to 216 atoms): 54 to 571 s each on 16 vCPUs (AMD EPYC, Intel Xeon).", "r²SCAN+rVV10 single point of a slab in our DFT code, 3 runs (96 to 216 atoms): 75 to 378 s each on 16 vCPUs (Intel Xeon)."]}